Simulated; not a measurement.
{"series": "Ordered monolayers: R = 12,12,12-trifluorododecyl; bare Cu(100); 3.94 molecules per nm²", "what_changes": "the head", "about": "These values are gathered from the members' own records, and the series may have further members that aren't given here. A pair of members is compared in the methods that have both. The methods disagree on it if two put it in opposite orders, each by more than any stated margin, and it's otherwise too close to tell if one is within that margin. Signs are counted likewise. A percentage is null where the mean size is within the margin. Agreement between methods doesn't show that they're right.", "quantities": [{"quantity": "the energy of the equation, per molecule, in eV", "methods_and_checks": ["Plane-wave PAW DFT in VASP 6.6.1, at 0 K with no vibrations. rev-vdW-DF2 relaxed the structures, and r²SCAN+rVV10, optB88-vdW and BEEF-vdW are single points on those. These calculations missed our marks against measured monolayers, as their changes of work function are off by 69 to 87%, mostly too negative, and their energies are unchecked. A second, harder search of 55 random layers found a packing over 0.1 eV lower for 3 of them, by up to 0.3 eV (16%). It moved their changes of work function, which depend strongly on the packing, by about 0.14 eV (12%) on average, and by up to 1.6 eV."], "members": [{"member": "R–COOH → RCOO* + ½ H₂", "rev-vdW-DF2": -1.91, "r²SCAN+rVV10": -2.24, "optB88-vdW": -2.45, "BEEF-vdW": -1.4}, {"member": "R–PO(OH)₂ → RPO₃H* + ½ H₂", "rev-vdW-DF2": -2.62, "r²SCAN+rVV10": -2.96, "optB88-vdW": -3.2, "BEEF-vdW": -2.05}, {"member": "R–SH → RS* + ½ H₂", "rev-vdW-DF2": -2.47, "r²SCAN+rVV10": -2.78, "optB88-vdW": -2.85, "BEEF-vdW": -1.92}], "agreement": {"margin": 0.1, "all methods": {"on_each_member's_sign": {"agree": 3, "disagree": 0}, "on_each_pair's_order": {"agree": 3, "disagree": 0}}, "r²SCAN+rVV10 against rev-vdW-DF2": {"on_each_member's_sign": {"agree": 3, "disagree": 0}, "on_each_pair's_order": {"agree": 3, "disagree": 0}, "mean_difference": -0.327, "mean_absolute_difference_as_percent_of_the_mean_size": 14.0, "mean_absolute_difference_in_changes_between_members_as_percent_of_their_mean_size": 4.2}, "optB88-vdW against rev-vdW-DF2": {"on_each_member's_sign": {"agree": 3, "disagree": 0}, "on_each_pair's_order": {"agree": 3, "disagree": 0}, "mean_difference": -0.5, "mean_absolute_difference_as_percent_of_the_mean_size": 21.4, "mean_absolute_difference_in_changes_between_members_as_percent_of_their_mean_size": 28.2}, "BEEF-vdW against rev-vdW-DF2": {"on_each_member's_sign": {"agree": 3, "disagree": 0}, "on_each_pair's_order": {"agree": 3, "disagree": 0}, "mean_difference": 0.543, "mean_absolute_difference_as_percent_of_the_mean_size": 23.3, "mean_absolute_difference_in_changes_between_members_as_percent_of_their_mean_size": 8.5}}}, {"quantity": "the change of work function, in eV", "methods_and_checks": ["Plane-wave PAW DFT in VASP 6.6.1, at 0 K with no vibrations. rev-vdW-DF2 relaxed the structures, and r²SCAN+rVV10, optB88-vdW and BEEF-vdW are single points on those. These calculations missed our marks against measured monolayers, as their changes of work function are off by 69 to 87%, mostly too negative, and their energies are unchecked. A second, harder search of 55 random layers found a packing over 0.1 eV lower for 3 of them, by up to 0.3 eV (16%). It moved their changes of work function, which depend strongly on the packing, by about 0.14 eV (12%) on average, and by up to 1.6 eV."], "members": [{"member": "R–COOH → RCOO* + ½ H₂", "rev-vdW-DF2": 0.38, "r²SCAN+rVV10": 0.34, "optB88-vdW": 0.41, "BEEF-vdW": 0.55}, {"member": "R–PO(OH)₂ → RPO₃H* + ½ H₂", "rev-vdW-DF2": -0.03, "r²SCAN+rVV10": -0.04, "optB88-vdW": 0.03, "BEEF-vdW": 0.16}, {"member": "R–SH → RS* + ½ H₂", "rev-vdW-DF2": -0.37, "r²SCAN+rVV10": -0.4, "optB88-vdW": -0.34, "BEEF-vdW": -0.2}], "agreement": {"margin": 0.3, "all methods": {"on_each_member's_sign": {"agree": 1, "disagree": 0, "too_close_to_tell": 2}, "on_each_pair's_order": {"agree": 3, "disagree": 0}}, "r²SCAN+rVV10 against rev-vdW-DF2": {"on_each_member's_sign": {"agree": 2, "disagree": 0, "too_close_to_tell": 1}, "on_each_pair's_order": {"agree": 3, "disagree": 0}, "mean_difference": -0.0267, "mean_absolute_difference_as_percent_of_the_mean_size": null, "mean_absolute_difference_in_changes_between_members_as_percent_of_their_mean_size": 4.0}, "optB88-vdW against rev-vdW-DF2": {"on_each_member's_sign": {"agree": 2, "disagree": 0, "too_close_to_tell": 1}, "on_each_pair's_order": {"agree": 3, "disagree": 0}, "mean_difference": 0.04, "mean_absolute_difference_as_percent_of_the_mean_size": null, "mean_absolute_difference_in_changes_between_members_as_percent_of_their_mean_size": 4.0}, "BEEF-vdW against rev-vdW-DF2": {"on_each_member's_sign": {"agree": 1, "disagree": 0, "too_close_to_tell": 2}, "on_each_pair's_order": {"agree": 3, "disagree": 0}, "mean_difference": 0.177, "mean_absolute_difference_as_percent_of_the_mean_size": null, "mean_absolute_difference_in_changes_between_members_as_percent_of_their_mean_size": 2.7}}}]}